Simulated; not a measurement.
{"subject": "Segregation of S to the (10-11)[1-210] symmetric tilt boundary of Ru (hcp)", "series": ["Guests at the (10-11)[1-210] symmetric tilt boundary of Ru (hcp), in which the guest changes", "S at the grain boundaries of Ru (hcp), in which the boundary changes", "S at the (10-11)[1-210] symmetric tilt boundary of hcp metals, in which the host changes"], "method": "Plane-wave PAW r²SCAN, at a cutoff of 450 eV, with no spin–orbit coupling, zero-point energy or entropy. The periodic cell has 140 sites and one guest for every 0.66 nm² of the boundary, 8.3 Å from its images. Its size is fixed, and its second boundary, whose atoms are held, is 14.4 Å away. The learned potential PET-MAD proposed forms at the boundary from 47 starts. r²SCAN relaxed 5 of those forms, mostly the likeliest to be lowest. The perfect crystal, in a cell of 96 sites, was searched likewise. The starts had the guest both on sites and in holes, and an atom that it replaces goes to the perfect crystal. A guest beside a vacancy wasn't tried, and a large one may lie lower there. Relaxations ran to 0.015 eV/Å, looser than the program's default, on 6 k-points with a Gaussian smearing of 0.25 eV. Each energy is a single point on 29 k-points, at a smearing of 0.15 eV, with a search for lower electronic states, extrapolated to no smearing. In those the program solves a few k-points and interpolates to the rest, which isn't its default, and the search's trials take a coarser mesh. The other cells' meshes are about as dense. The other methods are such single points on r²SCAN's lowest structures, scaled to their own volume of Ru: PBEsol (360 eV, lengths × 0.9954) and RPBE (360 eV, lengths × 1.0116). Neighbours are an element's atoms up to 1.25 times as far as its nearest. A segregation energy is a form's energy less that of the guest's lowest form in the perfect crystal, so a negative one means that the boundary binds it. Whether the guest would dissolve or precipitate isn't tested.", "known_errors": "In our tests on 14 cases in metals, twice the area moved the lowest segregation energy by 0.04 eV on average (6% of the mean size, and at most 0.20 eV), and the change in the work of separation by 0.05 eV on average (5% of the mean size, and at most 0.39 eV). Harder searches on other potentials found a form over 0.05 eV lower, in the bulk or at the boundary, in none of 40 random cases, and on the faces in 1 of 40.", "lab_check": "This sort missed its lab check, of segregation energies in metals. Differences between guests' enthalpies in one metal were off by 0.43 eV, or 139% of their measured size. The median of three of our higher-energy boundaries stood for a polycrystal. Ours is the lowest site's energy at 0 K, while a measurement is made hot, and averages over many sites.", "clean_boundary": {"method": "r²SCAN", "crystal": "hcp", "disorientation_deg": 57.59, "energy_J_m2": 0.591, "excess_volume_A": 0.06, "work_of_separation_J_m2": 5.73, "roomiest_hole_radius_A": 1.89, "roomiest_hole_radius_in_the_bulk_A": 1.89, "repeat_in_coincidence_cells": 1, "found_by": "A search of 1,969 trials on interatomic potentials, ranked by the learned PET-MAD, varied the grains' slide, the boundary's number of atoms and its repeat, at the crystal's composition. r²SCAN relaxed the lowest candidates, and this is the lowest of those that ended soundly, or the simplest that ties with it."}, "in_the_perfect_crystal": [{"form": "in place of Ru", "r²SCAN": {"site_without_the_guest": {"neighbours": "12 Ru at a mean 2.67 Å", "Voronoi_volume_A3": 13.5}, "guest_off_that_site_A": 0.47, "guest_to_neighbours_A": {"Ru": [2.36, 2.37, 2.53, 2.53, 2.54, 2.54, 2.8, 2.81]}, "guest_Voronoi_volume_A3": 13.7, "largest_move_of_the_host_A": 0.06, "guest_Bader_charge_e": -0.56}}], "at_the_boundary": [{"form": "in place of Ru, on the plane (the tightest site)", "such_places_per_nm2": 7.6, "r²SCAN": {"site_without_the_guest": {"neighbours": "11 Ru at a mean 2.61 Å", "Voronoi_volume_A3": 13.0}, "guest_off_that_site_A": 0.33, "guest_to_neighbours_A": {"Ru": [2.41, 2.43, 2.43, 2.47, 2.49, 2.5, 2.65, 2.83, 2.85, 2.85]}, "guest_Voronoi_volume_A3": 12.9, "largest_move_of_the_host_A": 0.13, "guest_Bader_charge_e": -0.61, "segregation_energy_eV": -1.06}}, {"form": "in place of Ru, 1.9 Å from the plane", "such_places_per_nm2": 15.21, "r²SCAN": {"site_without_the_guest": {"neighbours": "12 Ru at a mean 2.69 Å", "Voronoi_volume_A3": 13.7}, "guest_off_that_site_A": 0.71, "guest_to_neighbours_A": {"Ru": [2.29, 2.31, 2.32, 2.38, 2.51, 2.81]}, "guest_Voronoi_volume_A3": 13.8, "largest_move_of_the_host_A": 0.15, "guest_Bader_charge_e": -0.54, "segregation_energy_eV": -0.66}}, {"form": "in place of Ru, 1.4 Å from the plane", "such_places_per_nm2": 15.21, "r²SCAN": {"site_without_the_guest": {"neighbours": "12 Ru at a mean 2.68 Å", "Voronoi_volume_A3": 13.6}, "guest_off_that_site_A": 0.64, "guest_to_neighbours_A": {"Ru": [2.32, 2.33, 2.36, 2.44, 2.45, 2.82, 2.84]}, "guest_Voronoi_volume_A3": 13.8, "largest_move_of_the_host_A": 0.14, "guest_Bader_charge_e": -0.55, "segregation_energy_eV": -0.34}}, {"form": "in place of Ru, 0.7 Å from the plane (the roomiest site)", "such_places_per_nm2": 7.6, "r²SCAN": {"site_without_the_guest": {"neighbours": "13 Ru at a mean 2.75 Å", "Voronoi_volume_A3": 14.1}, "guest_off_that_site_A": 0.74, "guest_to_neighbours_A": {"Ru": [2.35, 2.36, 2.47, 2.47, 2.49, 2.49, 2.88, 2.89, 2.92]}, "guest_Voronoi_volume_A3": 14.2, "largest_move_of_the_host_A": 0.09, "guest_Bader_charge_e": -0.56, "segregation_energy_eV": -0.28}}, {"form": "interstitial, 1.4 Å from the plane", "such_places_per_nm2": 15.21, "r²SCAN": {"nearest_site_of_the_clean_cell_A": 1.39, "guest_to_neighbours_A": {"Ru": [2.07, 2.17, 2.17, 2.19, 2.19]}, "guest_Voronoi_volume_A3": 10.8, "largest_move_of_the_host_A": 0.68, "guest_Bader_charge_e": -0.49, "segregation_energy_eV": 0.03}}], "lowest_form": {"segregation_energy_eV": {"r²SCAN": -1.06, "PBEsol": -1.11, "RPBE": -0.96}, "agreement": "The methods agree on the sign. In r²SCAN, PBEsol and RPBE the boundary binds the guest. They span 0.15 eV, or 14% of the largest."}, "cohesion": {"method": "The cell is parted at the weakest cut that was found for the clean boundary (others may be as weak) by 13 Å of vacuum, with a dipole correction, and relaxed. The change in the work of separation is the guest's energy on the faces less that in its lowest form at the boundary (Rice and Wang's measure), so a positive one strengthens it and a negative one embrittles it. This is ideal brittle parting, with no plasticity, and it matters only as far as the guest gathers there. r²SCAN relaxed 4 of the potential's forms on the faces.", "lab_check": "This sort passed its lab check, of the sign of a guest's effect on cohesion in metals. Most of those measurements are loose, and the size of the change is unchecked.", "with_the_guest_in_its_lowest_form_on_or_just_under_either_face": {"form": "added, 1.3 Å beyond the outermost plane of a face", "r²SCAN": {"guest_to_neighbours_A": {"Ru": [2.36, 2.36, 2.38, 2.38]}, "largest_move_of_the_host_A": 0.08, "guest_Bader_charge_e": -0.56, "change_in_work_function_eV": 0.03, "segregation_energy_eV": -5.23}, "change_in_work_of_separation_eV_per_guest": {"r²SCAN": -4.16, "PBEsol": -3.96, "RPBE": -3.95}, "at_this_coverage": {"r²SCAN": {"J_m2": -1.01, "percent_of_the_clean_work": -17.7}}, "agreement": "The methods agree on the sign. In r²SCAN, PBEsol and RPBE it lowers the work of separation of the boundary. They span 0.21 eV, or 5% of the largest."}, "with_the_guest_left_where_that_cut_finds_it": {"form": "1.6 Å beyond the outermost plane of a face, with one Ru site left empty on the other face", "r²SCAN": {"site_without_the_guest": {"neighbours": "8 Ru at a mean 2.63 Å"}, "guest_to_neighbours_A": {"Ru": [2.3, 2.31, 2.31]}, "largest_move_of_the_host_A": 0.07, "guest_Bader_charge_e": -0.5, "change_in_work_function_eV": 0.15, "segregation_energy_eV": -3.79}, "change_in_work_of_separation_eV_per_guest": {"r²SCAN": -2.72, "PBEsol": -2.38, "RPBE": -2.69}, "at_this_coverage": {"r²SCAN": {"J_m2": -0.66, "percent_of_the_clean_work": -11.6}}, "agreement": "The methods agree on the sign. In r²SCAN, PBEsol and RPBE it lowers the work of this parting, which isn't the easiest. They span 0.34 eV, or 13% of the largest."}}, "structure": {"about": "The lowest form at the boundary, relaxed in r²SCAN, in Å, from the guest outwards. The boundary is normal to z.", "cell": [[6.76, -4.863, 0.0], [6.76, 4.863, 0.0], [0.0, 0.0, 28.861]], "atoms": "S 0.00 0.00 0.00; Ru -2.41 0.00 0.00; Ru 0.34 1.06 2.16; Ru 0.34 1.06 -2.16; Ru -1.01 2.26 0.00; Ru -1.05 -1.21 1.91; Ru -1.05 -1.21 -1.91; Ru 0.34 -2.63 0.00; Ru 1.68 2.27 0.00; Ru 1.74 -1.21 1.91; Ru 1.74 -1.21 -1.91; Ru 3.06 0.00 0.00; Ru -2.38 1.09 2.29; Ru -2.38 1.09 -2.29; Ru -2.37 -2.61 0.00; Ru 3.04 1.08 2.28; Ru 3.04 1.08 -2.28; Ru 3.02 -2.61 0.00; Ru 0.33 3.66 1.87; Ru 0.33 3.66 -1.87; Ru -3.74 -1.19 1.90; Ru -3.74 -1.19 -1.90; Ru -1.02 -0.04 4.29; Ru -1.02 -0.04 -4.29; Ru -1.02 -3.78 2.27; Ru -1.02 -3.78 -2.28; Ru 0.33 -2.29 3.96; Ru 0.33 -2.29 -3.97; Ru 1.67 -0.04 4.28; Ru 1.67 -0.04 -4.29; Ru -1.01 2.57 3.96; Ru -1.01 2.57 -3.96; Ru 4.40 -1.19 1.90; Ru 4.40 -1.19 -1.90; Ru 1.67 2.57 3.96; Ru 1.67 2.57 -3.96; Ru -5.08 0.00 0.00; Ru -2.36 -2.28 3.96; Ru -2.37 -2.28 -3.96; Ru 3.02 -2.27 3.95; Ru 3.02 -2.27 -3.95; Ru -5.08 1.09 2.27; Ru -5.08 1.09 -2.27; Ru -3.73 -0.04 4.29; Ru -3.73 -0.04 -4.30; Ru 5.72 0.00 0.00; Ru 4.39 -0.04 4.29; Ru 4.39 -0.04 -4.30; Ru 0.33 1.45 6.01; Ru 0.33 1.45 -6.01; Ru 0.33 -1.17 6.36; Ru 0.33 -1.17 -6.36; Ru -2.37 1.45 6.01; Ru -2.37 1.45 -6.01; Ru -2.37 -1.17 6.35; Ru -2.37 -1.17 -6.35; Ru 3.03 1.45 6.01; Ru 3.03 1.45 -6.01; Ru -1.02 -3.42 6.01; Ru -1.02 -3.42 -6.01; Ru 1.68 -3.42 6.01; Ru 1.68 -3.42 -6.02; Ru 3.03 -1.17 6.35; Ru 3.03 -1.17 -6.35; Ru -1.02 3.69 6.36; Ru -1.02 3.69 -6.36; Ru -6.43 -0.04 4.29; Ru -6.43 -0.04 -4.29; Ru -1.02 0.32 8.06; Ru -1.02 0.32 -8.06; Ru -5.08 -1.17 6.36; Ru -5.08 -1.17 -6.36; Ru 1.68 0.32 8.06; Ru 1.68 0.32 -8.07; Ru -1.02 -2.30 8.41; Ru -1.02 -2.30 -8.41; Ru 0.33 2.56 8.41; Ru 0.33 2.56 -8.41; Ru 1.68 -2.30 8.41; Ru 1.68 -2.30 -8.41; Ru -3.72 0.32 8.06; Ru -3.72 0.32 -8.06; Ru -2.37 2.56 8.41; Ru -2.37 2.56 -8.41; Ru 4.39 0.32 8.06; Ru 4.39 0.32 -8.06; Ru 0.33 -4.54 8.06; Ru 0.33 -4.54 -8.06; Ru 3.04 2.56 8.41; Ru 3.04 2.56 -8.41; Ru 0.33 -0.81 10.13; Ru 0.33 -0.81 -10.13; Ru -2.37 -0.81 10.13; Ru -2.37 -0.81 -10.13; Ru -1.02 1.43 10.45; Ru -1.02 1.43 -10.45; Ru 3.04 -0.81 10.13; Ru 3.04 -0.81 -10.13; Ru 1.69 1.43 10.45; Ru 1.69 1.43 -10.45; Ru -1.02 4.05 10.13; Ru -1.02 4.05 -10.13; Ru 0.33 -3.43 10.45; Ru 0.33 -3.43 -10.45; Ru -3.72 1.43 10.45; Ru -3.72 1.43 -10.45; Ru -5.08 -0.81 10.13; Ru -5.08 -0.81 -10.13; Ru 4.39 1.43 10.45; Ru 4.39 1.43 -10.45; Ru -1.02 -1.94 12.15; Ru -1.02 -1.94 -12.15; Ru 1.69 -1.94 12.15; Ru 1.68 -1.94 -12.15; Ru 0.33 2.92 12.15; Ru 0.33 2.92 -12.15; Ru 0.33 0.35 12.55; Ru 0.33 0.35 -12.55; Ru -2.37 2.92 12.15; Ru -2.37 2.92 -12.15; Ru -2.37 0.35 12.55; Ru -2.37 0.35 -12.55; Ru -3.72 -1.94 12.15; Ru -3.72 -1.94 -12.15; Ru 3.04 0.35 12.55; Ru 3.04 0.35 -12.55; Ru -5.07 0.35 12.55; Ru -5.07 0.35 -12.55; Ru 5.74 0.35 12.55; Ru 5.74 0.35 -12.55; Ru -1.02 -0.85 14.43; Ru 1.69 -0.85 14.43; Ru -1.02 1.77 14.43; Ru 1.69 1.77 14.43; Ru 0.33 -3.09 14.43; Ru -3.72 -0.85 14.43; Ru -2.37 -3.09 14.43; Ru 0.33 4.01 14.43; Ru -3.72 1.77 14.43; Ru 4.39 -0.85 14.43"}, "run_times": ["relaxations with the learned potential PET-MAD, which propose the guest's sites, 3 runs (96 to 140 atoms): 98 to 279 s each on 16 vCPUs (AMD EPYC).", "r²SCAN relaxation, 11 runs (96 to 141 atoms): 79 to 870 s each on 8 vCPUs (AMD EPYC).", "r²SCAN single point, with a search for lower electronic states, in the DFT code, 2 runs (96 atoms): 659 to 876 s each on 8 vCPUs (AMD EPYC).", "PBEsol stresses of the perfect crystal, for its lattice, in the DFT code (2 atoms): 13 s on 16 vCPUs (AMD EPYC).", "PBEsol single point, with a search for lower electronic states, in the DFT code, 2 runs (96 atoms): 295 to 444 s each on 8 vCPUs (AMD EPYC).", "RPBE stresses of the perfect crystal, for its lattice, in the DFT code (2 atoms): 13 s on 16 vCPUs (AMD EPYC).", "RPBE single point, with a search for lower electronic states, in the DFT code, 2 runs (96 atoms): 255 to 619 s each on 8 vCPUs (AMD EPYC).", "r²SCAN single point, with a search for lower electronic states, in the DFT code, 2 runs (140 to 141 atoms): 46 to 83 s each on one H100.", "r²SCAN single point, with a search for lower electronic states, in the DFT code, 7 runs (140 to 141 atoms): 46 to 107 s each on one H200.", "PBEsol single point, with a search for lower electronic states, in the DFT code (140 atoms): 26 s on one H100.", "PBEsol single point, with a search for lower electronic states, in the DFT code, 4 runs (140 to 141 atoms): 20 to 44 s each on one H200.", "RPBE single point, with a search for lower electronic states, in the DFT code, 5 runs (140 to 141 atoms): 28 to 43 s each on one H200.", "r²SCAN relaxation (140 atoms): 17 s on one H100.", "r²SCAN relaxation, 5 runs (140 to 141 atoms): 16 to 17 s each on one H200."]}